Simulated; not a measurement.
{"reaction": "MoO2Br2 + Si(NH2)(OSiH3)3 → MoO2(NH2)Br + SiBr(OSiH3)3", "site": "Si(NH2)(OSiH3)3 stands for an amino group on oxide. The surface is silicon oxynitride.", "what": "Exchange. It breaks Mo–Br and Si–N, and makes Mo–N and Si–Br.", "about": "In area-selective deposition, unwanted growth often starts at a few sites or flaws of the surface that should stay bare. This is one first reaction at such a site, of a precursor, a fragment of one, an inhibitor, a co-reactant or a by-product. The second reactant is a small molecule that stands for one site of a surface, and its other groups only cap the bonds that would go on into the solid. It's free in the gas, so it lacks the solid's stiffness, crowding and neighbouring sites, and a cap that bends round and binds can set a value or a trend. Each molecule is taken as a monomer, though some dimerise, as many of Al's do. The entropies and rates are those of two free molecules, so they don't give a chance of sticking to a surface. The reaction was listed by rule, so the same pair may react faster in another way, and its molecules may never have been made. A complex may be held by a cap, and needn't be the lowest. Formulas show which atoms were joined at the start, and no multiple bonds.", "method": {"program": "PySCF 2.15.1, in Gaussian basis sets with density fitting. Elements beyond Kr have scalar-relativistic core potentials, and lighter ones no relativity.", "search": "The learned potential OrbMol-v2 searched each molecule's shapes, conformers and spins. It sought the path from random guesses with the bonds half made, and by drawing the free molecules together, and followed each saddle down on both sides. Isomers of one complex are taken to interconvert freely.", "structures": "The lowest few forms of each molecule and the lowest path's saddles were relaxed in ωB97X-D3(BJ), in def2-TZVP with def2-SVP on C and H. So were that path's intermediates, and the reactants' complex and the deepest one where the potential binds them by over 34 kJ/mol, in one whole spin. That functional also gave the harmonic vibrations (by finite differences), the dipoles, the Mayer bond orders and the Hirshfeld charges, whose free atoms are spherical, spin-restricted Hartree–Fock ones.", "energies": "Single points on those structures in def2-TZVPD, with no counterpoise correction. ωB97M-V is the main method, and each molecule has the spin that is lowest in it. Open shells are unrestricted, and so is a singlet saddle, pair's complex or molecule with a partly filled d shell, where ωB97X-D3(BJ) finds that lower. Those states were tested for stability only in that functional, from which the others start. The d⁰ molecules of Cr, Ru and Os were tested too, unless a doubt says otherwise, but are taken as open shells only where all four functionals prefer that by 8 kJ/mol or more, since exact exchange favours it. Other singlet molecules are restricted and untested. r²SCAN has no exact exchange, and usually puts barriers too low. Spin–orbit coupling is left out, but for the levels of free O, OH and halogen atoms, which are from separate first-order PBE0 runs in our DFT code.", "CCSD(T)": "On restricted Hartree–Fock orbitals with a frozen core, in def2-TZVPP, plus MP2's change on going to def2-QZVPP. It isn't extrapolated to a complete basis. Transition metals' outer s and p shells, and the d shells of Ga to Br and In to I, are correlated in these valence bases with no counterpoise correction, which overbinds their saddles and complexes (by up to 26 kJ/mol, or 39%, in a few tests in MP2).", "thermal_terms": "Ideal gases at 1 bar, of rigid rotors with unscaled harmonic vibrations, each in one conformer. The entropy of modes under about 100 cm⁻¹ is damped by Grimme's formula. All the methods share these terms.", "rates": "Transition-state theory from the free reactants over each saddle, with Eckart's tunnelling. That is in series with their meeting, as hard spheres 5 Å across, and with the products' parting, by detailed balance with such a meeting (or for a single product, with its falling apart at kT/h). They're forward rates, in the limit of high pressure, with any complex in a steady state. An error of 10 kJ/mol changes one eightfold at 300 °C. The shared entropies' error can be tenfold too, and isn't in the spread."}, "known_errors": ["Against measurements on small molecules, ωB97M-V missed three of our five marks. Its reaction enthalpies are off by 7 kJ/mol on average (8%) in 27 cases with no transition metal, which passed, and by 20 (24%) in 14 with one, which missed. Its 16 rates of abstraction are off threefold on average, which passed. Its 12 other rates are off twentyfold, and their changes between like cases by 106%, which missed. The worst are its only two of transition metals: Ti(NMe2)4 with NH3 is ten million times too slow, for no known reason, and Fe(CO)4 with H2, which changes spin, 20,000 times too fast. Its 20 activation energies are off by 7 kJ/mol (42%), which missed. In that order CCSD(T), which lacks that Ti case, is off by 6%, 16%, elevenfold, eightfold and 21%. Four more cases have no calculated rate. Nearly all the rates are of silanes and germanes, and none is of Mo, W, Ru, Rh or Ir, nor of an exchange between centres, a silylation, an addition to an oxo or a transfer of O.", "In 47 random cases with a rate, most of them small, a separate search from other random starts gave one over ten times higher in 1 (2%), by 300,000 times, and over ten times lower in 2.", "DFT refines only the potential's lowest saddle for a stage, unless that fails. ", "No site's model was checked against a measurement on a surface. So a small difference between two sites may be chance."], "molecules": {"MoO2Br2": {"spin": "singlet", "reacting_bonds": ["Mo–Br 2.38 Å, order 1.03"], "charges_e": ["Mo +0.83"], "dipole_D": 1.25, "symmetry_number": 2}, "Si(NH2)(OSiH3)3": {"spin": "singlet", "reacting_bonds": ["Si–N 1.70 Å, order 1.31"], "charges_e": ["Si +0.58"], "dipole_D": 1.16, "symmetry_number": 1}, "MoO2(NH2)Br": {"spin": "singlet", "reacting_bonds": ["Mo–N 1.91 Å, order 1.11"], "charges_e": ["Mo +0.88"], "dipole_D": 3.85, "symmetry_number": 1}, "SiBr(OSiH3)3": {"spin": "singlet", "reacting_bonds": ["Si–Br 2.22 Å, order 1.08"], "charges_e": ["Si +0.55"], "dipole_D": 0.09, "symmetry_number": 3}}, "reaction_enthalpy_at_298_K_kJ_mol": {"ωB97M-V": 16.1, "PW6B95-D3(BJ)": 21.2, "PBE0-D3(BJ)": 18.1, "r²SCAN-D4": 21.2, "CCSD(T)": 23.6, "range": "7.5 kJ/mol, 37% of their mean size", "signs": "agree"}, "of_which_zero_point_kJ_mol": -0.7, "reaction_entropy_at_298_K_J_mol_K": -3.0, "ωB97M-V_reaction_free_energy_at_1_bar_kJ_mol": {"100 °C": 17.3, "200 °C": 17.7, "300 °C": 18.1, "400 °C": 18.5}, "paths": [{"whole_spin": "singlet", "tries": 224, "path": "The lowest found. A lower one may exist.", "stages": [{"imaginary_mode_cm-1": "57i", "enthalpy_over_the_free_reactants_at_298_K_kJ_mol": {"ωB97M-V": 16.9, "PW6B95-D3(BJ)": 9.9, "PBE0-D3(BJ)": 18.1, "r²SCAN-D4": 32.3, "range": "22.4 kJ/mol, 116% of their mean size", "signs": "agree"}, "of_which_zero_point_kJ_mol": 12.9, "entropy_at_298_K_J_mol_K": -256.2, "parting": ["Mo–Br 2.85 Å, order 0.46", "Si–N 1.88 Å, order 0.93"], "forming": ["Mo–N 2.14 Å, order 0.65", "Si–Br 2.46 Å, order 0.68"], "other_bonds_between_the_two": ["Mo–O 2.36 Å, order 0.21"], "charge_on_the_first_reactants_atoms_e": -0.01, "structure_Å": "Mo 0.00 0.00 0.00; Br -1.29 0.64 -1.96; Br -0.22 -2.67 -0.97; O 0.74 1.41 0.48; O -1.14 -0.31 1.16; N 1.55 -1.31 0.69; H 1.19 -2.04 1.29; H 2.30 -0.82 1.17; Si 2.11 -1.88 -1.01; O 3.63 -2.12 -0.43; Si 4.92 -2.82 -1.22; H 5.24 -2.08 -2.46; H 6.07 -2.73 -0.28; H 4.64 -4.24 -1.53; O 2.34 -2.70 -2.43; Si 1.63 -3.70 -3.53; H 2.68 -4.00 -4.54; H 1.20 -4.96 -2.88; H 0.48 -3.04 -4.19; O 1.76 -0.34 -1.54; Si 1.98 0.31 -3.07; H 1.10 -0.35 -4.05; H 3.40 0.08 -3.42; H 1.70 1.76 -2.96"}], "lowest_complexes_found": [{"what": "the reactants' complex", "enthalpy_over_the_free_reactants_at_298_K_kJ_mol": {"ωB97M-V": -84.5, "PW6B95-D3(BJ)": -88.9, "PBE0-D3(BJ)": -76.8, "r²SCAN-D4": -64.5, "range": "24.4 kJ/mol, 31% of their mean size", "signs": "agree"}, "entropy_at_298_K_J_mol_K": -241.8, "parting": ["Mo–Br 2.50 Å, order 0.93", "Si–N 1.76 Å, order 1.06"], "forming": ["Mo–N 2.36 Å, order 0.41", "Si–Br 3.49 Å, order 0.02"], "other_bonds_between_the_two": ["Mo–O 2.45 Å, order 0.15"], "charge_on_the_first_reactants_atoms_e": -0.13}]}], "rates": {"°C": [100, 200, 300, 400], "log10_rate_constant_cm3_per_molecule_and_s": {"ωB97M-V": [-22.1, -21.3, -20.8, -20.4], "PW6B95-D3(BJ)": [-21.1, -20.6, -20.1, -19.8], "PBE0-D3(BJ)": [-22.3, -21.5, -20.9, -20.5], "r²SCAN-D4": [-24.2, -23.0, -22.2, -21.6], "range": [3.1, 2.4, 2.1, 1.8]}, "ωB97M-V_log10_chance_per_collision": [-12.4, -11.7, -11.2, -10.8], "ωB97M-V_limited_at_300_°C_by": "a saddle", "ωB97M-V_tunnelling_factor_at_the_highest_saddle": [1.0, 1.0, 1.0, 1.0]}, "doubts": ["Some of these results are doubtful; see the notes after them."], "notes_on_the_results": {"doubts": ["The highest saddle is also held by another of the model's groups (Mo–O 2.36 Å, order 0.21). Unless that is a neighbouring group of the site itself, a surface may not offer it, so the saddle may lie too low."]}, "run_times": ["search over shapes, conformers and spins, with the learned potential OrbMol-v2, 4 runs (5 to 19 atoms): 17 to 65 s each on 4 vCPUs (AMD EPYC, Intel Xeon).", "ωB97X-D3(BJ) relaxations and vibrations, and single points in four functionals, in PySCF, 2 runs (5 to 7 atoms): 206 to 280 s each on 8 vCPUs (AMD EPYC).", "ωB97X-D3(BJ) relaxations and vibrations, and single points in four functionals, in PySCF, 2 runs (17 to 19 atoms): 1,183 to 1,427 s each on 16 vCPUs (AMD EPYC).", "search for a reaction's path, with the learned potential OrbMol-v2, 2 runs (24 atoms): 1,177 to 1,634 s each on 16 vCPUs (AMD EPYC).", "ωB97X-D3(BJ) saddle search and vibrations, and single points in four functionals, in PySCF (24 atoms): 6,571 s on 32 vCPUs (AMD EPYC).", "ωB97X-D3(BJ) relaxation of a complex, its vibrations, and single points in four functionals, in PySCF (24 atoms): 5,846 s on 32 vCPUs (AMD EPYC).", "CCSD(T) in a triple-zeta basis, and MP2 in that and a quadruple-zeta one, in PySCF, 2 runs (5 to 7 atoms): 614 to 796 s each on 8 vCPUs (AMD EPYC).", "CCSD(T) in a triple-zeta basis, and MP2 in that and a quadruple-zeta one, in PySCF, 2 runs (17 to 19 atoms): 2,219 to 5,037 s each on 32 vCPUs (AMD EPYC)."]}